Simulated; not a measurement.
{"material": "P6₃/mmc Sr(0001) on R-3m CaUO₄(01-12)", "family": "metals on semiconductors and insulators", "design": {"substrate": "CaUO4", "film": "Sr", "fit": 1}, "method": "One abrupt interface between two stoichiometric slabs in vacuum, at 0 K, with the film strained to the substrate. Indices are on the axes of each space group's standard setting. Each crystal was relaxed beforehand in r²SCAN+rVV10 in VASP. The learned potential PET-MAD ranked its faces and endings, and with D3 chose the arrangement, and but for magnetic metals and some other magnets set the film's thinning and inner displacements and each slab's far face, which DFT holds as they are. r²SCAN+rVV10 in our DFT code (PAW, 480 eV, dipole correction) relaxed up to 6 Å on each side of the interface, and the same atoms of each slab alone, for up to three pairs of endings. The values are those of the pair with the highest work of separation less the cost of its two cuts, which is the potential's less what the bare slabs gain in DFT. Band edges are those of the unstrained bulk crystals in HSE06, plus any spin–orbit shift from r²SCAN in VASP, lined up by the atoms' potentials in each slab's middle, and followed to the interface along any field there.", "check_against_measurements": {"summary": "The barriers were compared with published measurements on 249 pairs, whatever face was measured and with a pair's two barriers related by its measured gap, and were 0.45 eV off for electrons and 0.53 for holes (root mean square), with the largest misses on wide gaps. Their differences between two substrates under one metal beat predicting none, though for electrons only narrowly without the gaps of over 5 eV, but those between two metals on one substrate didn't: they were 0.44 eV off against 0.38, though 70% of those measured at 0.2 eV or more had the right sign. The works were compared with those of 62 pairs, mostly from liquid drops on ceramics or glass and then raised by 28% (the median by which the solid metals' calculated surface energies exceed their liquids' measured surface tensions), and were 0.76 J/m² too high on average, most of all on nitrides, SiC and diamond, and their differences were worse than predicting none (1.04 against 0.54 J/m²). The dipole is unchecked. Where two metals' barriers were calculated to differ by 0.65 eV or more, the measured difference was typically a third of that, so a ranking of metals is the calculation's, and may not hold in real contacts. The 25 electron barriers that were calculated at 0.6 eV or less, with 1.5 eV or more for holes, were 0.5 eV too low on average. About a fifth of the library was added after this comparison: most of its magnets, ordered alloys and semimetals, every crystal of over 24 atoms, and those with Pr, Nd or a noble gas. Eleven electron barriers with those metals, seven of them Cr's, were then 0.77 eV off, or 0.43 without Cr on BN, which was 2.2 eV too low. Three more were stopped unfinished.", "properties": {"electron barrier": {"bar": "missed, with an error in a change of substrate of 0.63 eV, against a bar of 0.40 and 1.31 for predicting no change", "least_change_taken_as_resolved": "0.65 eV"}, "hole barrier": {"bar": "missed, with an error in a change of substrate of 0.80 eV, against a bar of 0.40 and 1.71 for predicting no change", "least_change_taken_as_resolved": "0.8 eV"}}, "failed": {"a barrier's change between two metals on one substrate": "an error of 0.44 eV, against a bar of 0.40 and 0.38 for predicting no change", "work of separation": "an error in a change of 1.04 J/m², against a bar of 0.45 and 0.54 for predicting no change"}}, "known_limit": "Against measurements of liquid metals on crystals with a gap, this method's works of separation did worse than predicting no change. They are those of ideal, clean faces, and can be many times the measured ones, above all on diamond, SiC and nitrides.", "warnings": ["Nothing tests how far the two crystals would react in time, or whether this interface could be grown. Other faces, endings or oxygen contents can give very different values."], "caution": "Some of these results are doubtful; see the notes after them.", "substrate": {"formula": "CaUO4", "space_group": "R-3m", "lattice_lengths_A": [3.857, 3.857, 17.635], "face": "(01-12)", "cells_in_the_ending": 1, "outer_planes_before_relaxing": "O₂, CaU at 0.9 Å, O₂ at 1.6 Å", "on_the_relaxed_bare_face": "each element's outermost atom lies at a depth of 0.0 Å for O, 0.9 Å for U and 0.9 Å for Ca", "hse06_gap_eV": 3.59, "r2scan_rvv10_gap_without_spin_orbit_coupling_eV": 2.54, "spin_orbit_coupling_included": true, "bare_ionisation_energy_eV": 7.53, "bare_electron_affinity_eV": 3.94}, "film": {"formula": "Sr", "space_group": "P6_3/mmc", "lattice_lengths_A": [4.275, 4.275, 7.102], "face": "(0001)", "cells_in_the_ending": 1, "outer_planes_before_relaxing": "Sr, Sr at 3.6 Å", "note": "The lattice lengths are the unstrained crystal's, and the bare levels the strained film's.", "bare_work_function_eV": 2.75}, "fit": "3 cells of Sr(0001) on 2 of CaUO₄(01-12), with [01-10] along [20-2-1], in 48.5 Å² and 84 atoms; the film is strained by +4.2% and −2.0% in the plane and −0.5% along its normal", "values": {"electron_barrier_eV": 0.54, "hole_barrier_eV": 3.05, "work_of_separation_J_per_m2": 1.89, "shortest_distance_across_A": 2.37, "interface_dipole_eV": -1.73}, "standard_errors": {"electron_barrier_eV": 0.2, "hole_barrier_eV": 0.2, "interface_dipole_eV": 0.2}, "definitions": {"electron_barrier_eV": "The substrate's conduction edge less the Fermi level.", "hole_barrier_eV": "The Fermi level less the substrate's valence edge.", "work_of_separation_J_per_m2": "The energy to part the interface into two relaxed slabs, with the film still strained.", "shortest_distance_across_A": "The shortest distance between an atom of the substrate and one of the film.", "interface_dipole_eV": "How far joining raises the film's levels against the substrate's, from where a common vacuum level puts them.", "standard_errors": "Rough allowances for tied endings, a field in a slab, charge in r²SCAN's bands or a semimetal's gap on the k-mesh. They aren't statistical, and leave out the method's own error."}, "search": ["the learned potential PET-MAD, with D3's dispersion, relaxed 32 placings, and has a work of separation of 2.32 J/m² for this one", "CaUO₄ ends, before relaxing and in one cell of its face, in O₂, CaU at 0.9 Å, O₂ at 1.6 Å", "Sr ends, before relaxing and in one cell of its face, in Sr, Sr at 3.6 Å"], "other_endings": [], "bonding": "shortest distance across 2.37 Å (Sr–O, the film's atom first); contacts within 1.17 times their covalent radii and 0.7 Å of both atoms' shortest: Sr–O 18.6 per nm² at 2.37–2.60 Å", "structure": {"cell_A": [[3.857, 6.286, 0.0], [-3.857, 6.286, 0.0], [0.0, 0.0, 43.2]], "symbols": "O O Ca U O O O O Ca U O O O O Ca U O O O O Ca U O O O O Ca U O O O O Ca U O O O O Ca U O O O O Ca U O O O O Ca U O O O O Ca U O O O O Ca U O O O O Ca U O O Sr Sr Sr Sr Sr Sr Sr Sr Sr Sr Sr Sr", "substrate_atoms": 72, "positions_from_the_learned_potential_A": [[-1.92, 8.9, 6.68], [-0.0, 5.2, 6.79], [-1.93, 6.61, 7.56], [-0.01, 3.44, 7.57], [0.0, 1.59, 8.26], [1.92, 4.39, 8.43], [-0.0, 3.75, 9.85], [-1.93, 6.51, 9.97], [-0.0, 1.53, 10.69], [1.92, 4.67, 10.68], [-1.93, 9.12, 11.39], [-0.0, 11.86, 11.53], [1.93, 5.0, 12.94], [0.0, 1.44, 13.1], [-1.93, 9.02, 13.8], [0.0, 5.88, 13.8], [0.0, 4.04, 14.5], [-1.93, 6.76, 14.66], [0.0, 6.18, 16.06], [-1.93, 8.91, 16.22], [0.0, 3.92, 16.92], [-1.93, 7.06, 16.92], [1.93, 5.22, 17.62], [-0.0, 7.94, 17.78], [-1.93, 7.38, 19.24], [-0.01, 3.82, 19.36], [1.94, 5.11, 20.04], [-0.0, 1.97, 20.0], [0.06, 0.13, 20.82], [-1.97, 9.12, 21.05], [-0.11, 2.3, 22.71], [2.07, 5.14, 22.5], [-3.74, 6.32, 23.06], [1.96, 3.2, 23.2], [-2.04, 7.85, 24.58], [-0.15, 10.23, 24.54], [1.94, 8.9, 6.68], [-0.0, 11.49, 6.79], [1.93, 6.61, 7.56], [-0.01, 9.72, 7.57], [0.0, 7.88, 8.26], [-1.93, 4.39, 8.43], [-0.0, 10.04, 9.85], [1.93, 6.51, 9.97], [-0.0, 7.82, 10.69], [-1.93, 4.67, 10.68], [1.93, 9.12, 11.39], [-0.0, 5.58, 11.53], [-1.93, 5.0, 12.94], [0.0, 7.72, 13.1], [1.93, 9.02, 13.8], [0.0, 12.16, 13.8], [0.0, 10.32, 14.5], [1.93, 6.76, 14.66], [0.0, 12.47, 16.06], [1.93, 8.91, 16.22], [0.0, 10.21, 16.92], [1.93, 7.06, 16.92], [-1.93, 5.22, 17.62], [-0.0, 1.66, 17.78], [1.93, 7.37, 19.29], [-0.03, 10.09, 19.38], [-1.94, 5.11, 20.0], [-0.02, 8.21, 20.01], [-0.02, 6.33, 20.77], [1.88, 9.22, 21.02], [0.0, 8.33, 22.58], [-1.89, 5.07, 22.77], [0.09, 6.11, 23.06], [1.78, 9.35, 23.13], [1.92, 7.57, 24.82], [0.67, 4.3, 24.69], [1.84, 7.46, 36.52], [-0.58, 7.45, 33.09], [1.82, 7.46, 29.74], [-0.11, 8.24, 26.02], [1.84, 3.27, 36.52], [-0.58, 3.26, 33.09], [1.82, 3.27, 29.75], [-0.08, 2.47, 25.99], [-2.01, 5.37, 36.52], [3.28, 5.36, 33.09], [-2.06, 5.35, 29.18], [2.35, 5.41, 25.95]], "relaxed_positions_A": [[-1.92, 8.9, 6.68], [-0.0, 5.2, 6.79], [-1.93, 6.61, 7.56], [-0.01, 3.44, 7.57], [0.0, 1.59, 8.26], [1.92, 4.39, 8.43], [-0.0, 3.75, 9.85], [-1.93, 6.51, 9.97], [-0.0, 1.53, 10.69], [1.92, 4.67, 10.68], [-1.93, 9.12, 11.39], [0.0, 11.86, 11.53], [1.93, 5.0, 12.94], [0.0, 1.44, 13.1], [-1.93, 9.02, 13.8], [0.0, 5.88, 13.8], [0.0, 4.04, 14.5], [-1.93, 6.76, 14.66], [0.0, 6.18, 16.06], [-1.93, 8.91, 16.22], [0.0, 3.92, 16.92], [-1.93, 7.06, 16.92], [1.93, 5.22, 17.62], [0.0, 7.94, 17.78], [-1.93, 7.36, 19.2], [-0.02, 3.82, 19.37], [1.95, 5.11, 20.04], [-0.01, 1.98, 20.04], [0.07, 0.16, 20.83], [-1.94, 9.09, 21.01], [-0.11, 2.4, 22.66], [2.09, 5.11, 22.47], [-3.72, 6.34, 23.08], [1.94, 3.2, 23.22], [-2.12, 7.83, 24.55], [-0.1, 10.15, 24.48], [1.94, 8.9, 6.68], [-0.0, 11.49, 6.79], [1.93, 6.61, 7.56], [-0.01, 9.72, 7.57], [0.0, 7.88, 8.26], [-1.93, 4.39, 8.43], [-0.0, 10.04, 9.85], [1.93, 6.51, 9.97], [-0.0, 7.82, 10.69], [-1.93, 4.67, 10.68], [1.93, 9.12, 11.39], [0.0, 5.58, 11.53], [-1.93, 5.0, 12.94], [0.0, 7.72, 13.1], [1.93, 9.02, 13.8], [0.0, 12.16, 13.8], [0.0, 10.32, 14.5], [1.93, 6.76, 14.66], [0.0, 12.47, 16.06], [1.93, 8.91, 16.22], [0.0, 10.21, 16.92], [1.93, 7.06, 16.92], [-1.93, 5.22, 17.62], [0.0, 1.66, 17.78], [1.94, 7.38, 19.25], [-0.05, 10.08, 19.35], [-1.95, 5.11, 20.02], [-0.05, 8.21, 20.02], [-0.02, 6.33, 20.75], [1.81, 9.19, 21.02], [-0.01, 8.26, 22.6], [-1.88, 5.04, 22.77], [0.1, 6.05, 23.06], [1.7, 9.32, 23.13], [1.95, 7.63, 24.75], [0.79, 4.32, 24.71], [1.86, 7.46, 36.68], [-0.57, 7.45, 33.25], [1.85, 7.45, 29.83], [-0.17, 8.11, 26.03], [1.86, 3.27, 36.68], [-0.57, 3.26, 33.25], [1.86, 3.27, 29.8], [-0.1, 2.58, 26.04], [-2.0, 5.37, 36.68], [3.29, 5.36, 33.25], [-2.02, 5.36, 29.32], [2.48, 5.41, 25.99]], "largest_force_eV_per_A": 0.073}, "notes_on_the_results": {"warnings": ["The Fermi level has reached r²SCAN's own conduction band, whose carriers hold it back, so the barriers are less sure. The edges are read just behind the relaxed atoms.", "In the joined cell, through much of the slab of Sr, some distances between neighbours have changed by about 0.3 Å beyond any strain, so it may no longer have the structure that is named."]}, "run_times": ["structure search with the learned potential PET-MAD and D3 (84 atoms): 240 s on 16 vCPUs (AMD EPYC).", "r²SCAN+rVV10 potentials and edges of a bulk crystal in our DFT code (6 atoms): 7 s on 16 vCPUs (AMD EPYC).", "HSE06 band edges of a bulk crystal in our DFT code (6 atoms): 53 s on 16 vCPUs (AMD EPYC).", "r²SCAN+rVV10 relaxation of a slab in our DFT code, 3 runs (12 to 84 atoms): 30 to 3,461 s each on 16 vCPUs (Intel Xeon).", "r²SCAN+rVV10 single point of a slab in our DFT code, 3 runs (12 to 84 atoms): 46 to 2,543 s each on 16 vCPUs (Intel Xeon)."]}